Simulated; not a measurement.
{"title": "Pb (adatom) + As (top layer) → Pb (top layer) + As (adatom), on Si(001)-2×1, with its top layer of As", "sort": "incorporation of an adatom", "process": "epitaxy on Si from the vapour, or its doping, pretreatment or contamination", "equation": "Pb (adatom) + As (top layer) → Pb (top layer) + As (adatom)", "surface": "Si(001)-2×1, with its top layer of As: rows of dimers, eight to a cell. It is clean.", "series": [{"series": "incorporation of an adatom, as the dopant changes (crystal: Si; face: (001)-2×1; cover: none; top layers: with its top layer of As)", "what_changes": "the dopant", "here": "Pb"}, {"series": "incorporation of an adatom, as the top layers change (dopant: Pb; crystal: Si; face: (001)-2×1; cover: none)", "what_changes": "the top layers", "here": "with its top layer of As"}], "method": {"slab": "The slab has 7 atomic layers, and was built at the bulk's r²SCAN+rVV10 lattice constants. Its lowest two layers are held, as is the underside's ending of H. The top's reconstruction and cover were chosen, and weren't tested against others. For this record DFT relaxed all but the 64 held atoms of the slab's 145 (PbSi₉₆As₁₆H₃₂), in a periodic cell of 15.37 by 15.37 Å at 90° (2.36 nm²) that is 25 Å high.", "dft": "Plane-wave PAW DFT in our DFT code, with a cutoff of 510 eV (around which the plane waves fade out), the single k-point (0.25, 0.25), Gaussian smearing of 0.02 eV and a dipole correction. Structures were converged on r²SCAN+rVV10's own forces, to 0.03 eV/Å unless a doubt says otherwise, by our optimiser, in which a learned potential only chooses the next point. Each energy is then a single point with a search for lower electronic states, magnetic ones included. The values in HSE06-D3(BJ), rev-vdW-DF2, RPBE and ωB97M-V are such single points on r²SCAN+rVV10's structures, and not those methods' own minima or saddles. RPBE has no dispersion term, so can put a state that dispersion binds, as it does a large adsorbed molecule, far too high.", "search": "Where a state's sites or forms were searched, that was done with the potential PET-MAD (PET-MAD-S 1.6, learned from r²SCAN without spin), with D3(BJ) added. DFT relaxed the lowest few, and its lowest is given, passing over any that were seen to have split or swapped atoms. A lower form may exist. Further starts, with the atom inside an opened dimer, were built by rule."}, "known_errors": ["This sort of energy hasn't been checked against measurements.", "On our structures, mostly of non-metals, VASP's single points repeated 133 of r²SCAN+rVV10's barriers to 0.008 eV on average (1% of their mean size), and 159 reaction energies to 0.012 eV (1%). A finer k-mesh moved such values by under 0.01 eV on average (under 1%), and by 0.17 eV at most.", "Energies are electronic ones, extrapolated to no smearing, with no zero-point, thermal or entropy terms and no spin–orbit coupling. They hold for this slab and coverage, and the slab's size wasn't varied for this case."], "doubts": ["Some of these results are doubtful; see the notes after them."], "values": [{"quantity": "incorporation energy", "definition": "The change in energy as an adatom of Pb and one As atom of the top layer swap roles, which is negative where that is favoured. Each adatom is in the lowest place that was found near the site, other than those in which it enters the lattice, which can be lower, and apart from any that only this narrow cell allows. The displaced atom is kept out of the dopant's own bonds to the layer below, where it can lie lower. No path between the two was calculated.", "eV": {"r²SCAN+rVV10": 1.19, "HSE06-D3(BJ)": 1.21, "rev-vdW-DF2": 1.28, "RPBE": 1.29}, "agreement": "The slab's 3 methods with dispersion agree on the sign, and span 0.09 eV, or 8% of r²SCAN+rVV10's value. RPBE, without dispersion, has the same sign as r²SCAN+rVV10."}], "states": {"about": "All of these are r²SCAN+rVV10's, unless a key names another method. An atom's number is its place in the cell, and a bonded neighbour is any atom within about 1.3 times the sum of the covalent radii, which at a saddle can be a mere contact. Bader's charges are left out where their basins were doubtful, and on a slab with covalent bonds between like atoms, where their signs can mislead. Löwdin's are on another scale, and are too positive by the electrons that their orbitals miss, as their mean shows. Atoms' moments are Hirshfeld's. A slab's gap and edges are those of the whole thin slab at its k-points, surface states and underside included, so they aren't the material's own. Those points omit Γ, so they can overstate even the slab's gap, and serve only to compare states. The dipole is the whole cell's, and is positive where its positive end is on top.", "each": [{"state": "Pb as an adatom", "formula": "PbSi₉₆As₁₆H₃₂", "forms_relaxed_by_dft": 8, "bonded_neighbours_Å": {"Pb145": "As11 2.79, As12 2.79", "As11": "Si23 2.40, Si27 2.41, Pb145 2.79"}, "loewdin_charges_e": {"Pb145": 0.44, "As11": -0.25, "mean of all atoms": 0.04}, "gap_eV": {"r²SCAN+rVV10": 1.34, "HSE06-D3(BJ)": 1.7}, "band_edges_from_the_vacuum_eV": {"r²SCAN+rVV10": {"highest_filled": -5.54, "lowest_empty": -4.2}, "HSE06-D3(BJ)": {"highest_filled": -5.74, "lowest_empty": -4.03}}, "dipole_e_Å": -0.29, "positions_Å": "As11 7.38 7.69 15.19; As12 11.84 7.69 15.19; Si23 7.78 5.78 13.77; Si27 7.75 9.58 13.74; Pb145 9.61 8.58 16.60"}, {"state": "Pb in the top layer, and the As atom that it displaced as an adatom nearby", "formula": "PbSi₉₆As₁₆H₃₂", "forms_relaxed_by_dft": 11, "bonded_neighbours_Å": {"As145": "As8 2.44, As7 2.44", "Pb11": "Si23 2.72, Si27 2.74, As12 2.83"}, "loewdin_charges_e": {"As145": 0.06, "Pb11": 0.23, "mean of all atoms": 0.04}, "moments_muB": {"cell": -2.0, "As145": -0.71, "Pb11": -0.42, "Si23": -0.13, "Si27": -0.12}, "gap_eV": {"r²SCAN+rVV10": 0.56, "HSE06-D3(BJ)": 0.85}, "band_edges_from_the_vacuum_eV": {"r²SCAN+rVV10": {"highest_filled": -5.58, "lowest_empty": -5.02}, "HSE06-D3(BJ)": {"highest_filled": -5.73, "lowest_empty": -4.88}}, "dipole_e_Å": -0.51, "positions_Å": "As7 7.50 3.70 15.20; As8 11.66 3.84 15.20; Pb11 8.45 7.64 15.38; As12 11.28 7.69 15.24; Si23 7.70 5.59 13.77; Si27 7.80 9.77 13.78; As145 9.56 4.21 16.40"}]}, "notes_on_the_results": {"doubts": ["The slab is bonded otherwise in the state “Pb in the top layer, and the As atom that it displaced as an adatom nearby” than in “Pb as an adatom” (As7–As8 parted), so the energy between them includes that rebuilding."]}, "run_times": ["relaxations with the learned potential PET-MAD and D3(BJ), 2 runs (145 atoms): 365 to 452 s each on 8 vCPUs (AMD EPYC, Intel Xeon).", "r²SCAN+rVV10 relaxation in our DFT code, with the learned potential PET-MAD choosing the steps, 20 runs (145 atoms): 109 to 594 s each on 16 vCPUs (AMD EPYC, Intel Xeon).", "r²SCAN+rVV10 single point in our DFT code, with a search for lower electronic states, 20 runs (145 atoms): 119 to 1,001 s each on 16 vCPUs (AMD EPYC, AMD EPYC 9755, Intel Xeon).", "rev-vdW-DF2 single point in our DFT code, with a search for lower electronic states, 2 runs (145 atoms): 241 to 752 s each on 16 vCPUs (AMD EPYC, Intel Xeon).", "RPBE single point in our DFT code, with a search for lower electronic states, 2 runs (145 atoms): 111 to 625 s each on 16 vCPUs (AMD EPYC 9755, Intel Xeon).", "HSE06-D3(BJ) single point in our DFT code, with a search for lower electronic states (145 atoms): 840 s on 16 vCPUs (AMD EPYC).", "a run of our DFT code that needed more memory (145 atoms): 1,141 s on 16 vCPUs (AMD EPYC).", "ωB97M-V single point in our DFT code, with a search for lower electronic states (145 atoms): 73 s on one H100.", "HSE06-D3(BJ) single point in our DFT code, with a search for lower electronic states (145 atoms): 26 s on one H100."]}